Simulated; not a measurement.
{"material": "C2/c Al₂Ge₂O₇(11-1) on F-43m AlP(110)", "family": "junctions of semiconductors and insulators", "design": {"substrate": "AlP", "film": "Al2Ge2O7", "fit": 1}, "method": "One abrupt interface between two stoichiometric slabs in vacuum, at 0 K, with the film strained to the substrate. Indices are on the axes of each space group's standard setting. Each crystal was relaxed beforehand in r²SCAN+rVV10 in VASP. The learned potential PET-MAD ranked its faces and endings, and with D3 chose the arrangement, and but for magnetic metals and some other magnets set the film's thinning and inner displacements and each slab's far face, which DFT holds as they are. r²SCAN+rVV10 in our DFT code (PAW, 480 eV, dipole correction) relaxed up to 6 Å on each side of the interface, and the same atoms of each slab alone, for up to three pairs of endings. The values are those of the pair with the highest work of separation less the cost of its two cuts, which is the potential's less what the bare slabs gain in DFT. Band edges are those of the unstrained bulk crystals in HSE06, plus any spin–orbit shift from r²SCAN in VASP, lined up by the atoms' potentials in each slab's middle, and followed to the interface along any field there.", "check_against_measurements": {"summary": "The valence offsets were compared with published measurements on 103 pairs, whatever face was measured, and the conduction offsets on 40, many of them derived from measured gaps. They were 0.91 and 0.93 eV off (root mean square). Half of the valence offsets were within 0.38 eV, but 19 missed by over 1 eV, and the worst by 3.9 eV. Sorted afterwards, those with a face that is said to be made neutral by a partly filled plane, or with a warning of a field, did no better than predicting no change, and those with a gap of over 6 eV were about 1.2 eV off. The work and the dipole are unchecked. About a fifth of the library was added after this comparison: most of its magnets, ordered alloys and semimetals, every crystal of over 24 atoms, and those with Pr, Nd or a noble gas.", "properties": {"valence offset": {"bar": "missed, with a mean error in a change of 0.92 eV, against a bar of 0.35 and 1.76 for predicting no change", "least_change_taken_as_resolved": "0.95 eV"}, "conduction offset": {"bar": "missed, with a mean error in a change of 0.70 eV, against a bar of 0.35 and 1.42 for predicting no change", "least_change_taken_as_resolved": "0.95 eV"}}}, "known_limit": "Our DFT code often warns that a k-mesh, which is shifted off Γ, lacks the crystal's symmetry. For 107 bulk crystals with that warning, the HSE06 gaps were within 0.1 eV of VASP's. Its effect on the slabs is untested.", "warnings": ["Nothing tests how far the two crystals would react in time, or whether this interface could be grown. Other faces, endings or oxygen contents can give very different values."], "caution": "Some of these results are doubtful; see the notes after them.", "substrate": {"formula": "AlP", "space_group": "F-43m", "lattice_lengths_A": [5.464, 5.464, 5.464], "face": "(110)", "cells_in_the_ending": 1, "outer_planes_before_relaxing": "AlP, AlP at 1.9 Å", "on_the_relaxed_bare_face": "each element's outermost atom lies at a depth of 0.0 Å for P and 0.6 Å for Al", "hse06_gap_eV": 2.27, "r2scan_rvv10_gap_without_spin_orbit_coupling_eV": 1.86, "spin_orbit_coupling_included": false, "bare_ionisation_energy_eV": 6.29, "bare_electron_affinity_eV": 4.03}, "film": {"formula": "Al2Ge2O7", "space_group": "C2/c", "lattice_lengths_A": [7.105, 7.725, 9.703], "face": "(11-1)", "cells_in_the_ending": 1, "outer_planes_before_relaxing": "AlO₃, AlO at 0.7 Å, Ge₂ at 1.2 Å, O₃ at 1.8 Å", "on_the_relaxed_bare_face": "each element's outermost atom lies at a depth of 0.0 Å for O, 0.8 Å for Al and 1.1 Å for Ge", "note": "The lattice lengths are the unstrained crystal's, and the bare levels the strained film's.", "hse06_gap_eV": 5.66, "r2scan_rvv10_gap_without_spin_orbit_coupling_eV": 4.42, "spin_orbit_coupling_included": true, "bare_ionisation_energy_eV": 9.48, "bare_electron_affinity_eV": 3.83}, "fit": "2 cells of Al₂Ge₂O₇(11-1) on 5 of AlP(110), with [1-10] along [001], in 105.5 Å² and 276 atoms; the film is strained by +4.2% and +1.6% in the plane and −2.1% along its normal", "values": {"valence_offset_eV": -3.0, "conduction_offset_eV": 0.4, "work_of_separation_J_per_m2": 1.13, "shortest_distance_across_A": 1.8, "interface_dipole_eV": 0.2, "alignment": "straddling (type I), with the lower conduction edge in AlP and the higher valence edge in AlP"}, "standard_errors": {}, "definitions": {"valence_offset_eV": "The film's valence edge less the substrate's.", "conduction_offset_eV": "The film's conduction edge less the substrate's.", "work_of_separation_J_per_m2": "The energy to part the interface into two relaxed slabs, with the film still strained.", "shortest_distance_across_A": "The shortest distance between an atom of the substrate and one of the film.", "interface_dipole_eV": "How far joining raises the film's levels against the substrate's, from where a common vacuum level puts them."}, "search": ["the learned potential PET-MAD, with D3's dispersion, relaxed 32 placings, and has a work of separation of 1.12 J/m² for this one", "AlP ends, before relaxing and in one cell of its face, in AlP, AlP at 1.9 Å", "Al₂Ge₂O₇ ends, before relaxing and in one cell of its face, in AlO₃, AlO at 0.7 Å, Ge₂ at 1.2 Å, O₃ at 1.8 Å"], "other_endings": [], "bonding": "shortest distance across 1.80 Å (O–Al, the film's atom first); contacts within 1.17 times their covalent radii and 0.7 Å of both atoms' shortest: O–Al 5.7 per nm² at 1.80–1.94 Å, Al–P 2.8 per nm² at 2.31–2.61 Å, Ge–P 1.9 per nm² at 2.37–2.50 Å", "structure": {"cell_A": [[0.0, 5.464, 0.0], [-19.317, 0.0, 0.0], [0.0, 0.0, 51.2]], "symbols": "Al P Al P Al P Al P Al P Al P Al P Al P Al P Al P Al P Al P Al P Al P Al P Al P Al P Al P Al P Al P Al P Al P Al P Al P Al P Al P Al P Al P Al P Al P Al P Al P Al P Al P Al P Al P Al P Al P Al P Al P Al P Al P Al P Al P Al P Al P Al P Al P Al P Al P O O O Al O Al Ge Ge O O O O O O Ge Ge Al O Al O O O O O O Al O Al Ge Ge O O O O O O Ge Ge Al O Al O O O O O O Al O Al Ge Ge O O O O O O Ge Ge Al O Al O O O O O O Al O Al Ge Ge O O O O O O Ge Ge Al O Al O O O O O O Al O Al Ge Ge O O O O O O Ge Ge Al O Al O O O O O O Al O Al Ge Ge O O O O O O Ge Ge Al O Al O O O O O O Al O Al Ge Ge O O O O O O Ge Ge Al O Al O O O O O O Al O Al Ge Ge O O O O O O Ge Ge Al O Al O O O", "substrate_atoms": 100, "positions_from_the_learned_potential_A": [[-13.53, 2.33, 7.31], [-15.46, 1.22, 6.7], [-15.45, 0.0, 8.72], [-13.52, 4.1, 8.82], [-13.52, 2.72, 10.75], [-15.45, 1.34, 10.71], [-15.45, 0.0, 12.66], [-13.52, 4.1, 12.66], [-13.52, 2.73, 14.59], [-15.45, 1.37, 14.59], [-15.45, 0.0, 16.52], [-13.52, 4.1, 16.52], [-13.52, 2.73, 18.46], [-15.45, 1.37, 18.46], [-15.45, 5.45, 20.39], [-13.53, 4.06, 20.4], [-13.47, 2.6, 22.29], [-15.48, 1.37, 22.32], [-15.52, 5.22, 24.03], [-13.71, 3.78, 24.26], [-9.66, 2.33, 7.31], [-11.6, 1.22, 6.7], [-11.59, 0.0, 8.72], [-9.66, 4.1, 8.82], [-9.66, 2.72, 10.75], [-11.59, 1.34, 10.71], [-11.59, 0.0, 12.66], [-9.66, 4.1, 12.66], [-9.66, 2.73, 14.59], [-11.59, 1.37, 14.59], [-11.59, 0.0, 16.52], [-9.66, 4.1, 16.52], [-9.66, 2.73, 18.46], [-11.59, 1.37, 18.46], [-11.57, 5.4, 20.43], [-9.64, 4.02, 20.45], [-9.67, 2.5, 22.35], [-11.62, 1.17, 22.44], [-11.88, 5.2, 24.49], [-9.61, 4.07, 24.03], [-5.8, 2.33, 7.31], [-7.73, 1.22, 6.7], [-7.73, 0.0, 8.72], [-5.8, 4.1, 8.82], [-5.79, 2.72, 10.75], [-7.73, 1.34, 10.71], [-7.73, 0.0, 12.66], [-5.8, 4.1, 12.66], [-5.8, 2.73, 14.59], [-7.73, 1.37, 14.59], [-7.73, 0.0, 16.52], [-5.8, 4.1, 16.52], [-5.8, 2.73, 18.46], [-7.73, 1.37, 18.46], [-7.72, 0.01, 20.44], [-5.81, 4.1, 20.39], [-5.72, 2.83, 22.39], [-7.6, 1.35, 22.42], [-7.63, 5.24, 24.24], [-5.46, 4.24, 24.31], [-1.94, 2.33, 7.31], [-3.87, 1.22, 6.7], [-3.86, 0.0, 8.72], [-1.93, 4.1, 8.82], [-1.93, 2.72, 10.75], [-3.86, 1.34, 10.71], [-3.86, 0.0, 12.66], [-1.93, 4.1, 12.66], [-1.93, 2.73, 14.59], [-3.86, 1.37, 14.59], [-3.86, 0.0, 16.52], [-1.93, 4.1, 16.52], [-1.93, 2.73, 18.46], [-3.86, 1.37, 18.46], [-3.91, 0.02, 20.36], [-1.95, 4.2, 20.26], [-1.98, 2.89, 22.15], [-3.83, 1.47, 22.19], [-3.75, 0.39, 24.25], [-1.98, 4.28, 24.02], [-17.39, 2.33, 7.31], [-0.0, 1.22, 6.7], [-0.0, 0.0, 8.72], [-17.39, 4.1, 8.82], [-17.38, 2.72, 10.75], [-19.32, 1.34, 10.71], [0.0, 0.0, 12.66], [-17.39, 4.1, 12.66], [-17.39, 2.73, 14.59], [0.0, 1.37, 14.59], [0.0, 0.0, 16.52], [-17.39, 4.1, 16.52], [-17.39, 2.73, 18.46], [0.0, 1.37, 18.46], [-19.3, 0.02, 20.36], [-17.38, 4.11, 20.37], [-17.42, 2.75, 22.3], [-0.07, 1.51, 22.17], [-0.17, 0.21, 24.07], [-17.61, 4.28, 24.08], [-19.01, 1.9, 44.5], [-7.0, 1.49, 44.47], [-4.48, 3.26, 44.27], [-17.85, 3.09, 43.94], [-1.97, 5.34, 44.07], [-3.01, 3.97, 43.6], [-5.76, 2.33, 43.49], [-0.96, 1.19, 43.47], [-1.95, 2.6, 42.92], [-4.98, 0.87, 42.84], [-18.26, 3.36, 42.34], [-6.51, 3.36, 42.27], [-0.14, 0.59, 42.03], [-3.46, 4.27, 41.87], [-4.29, 0.3, 41.36], [-18.9, 4.57, 41.32], [-2.47, 2.96, 41.05], [-3.13, 1.38, 40.72], [-6.7, 3.64, 40.53], [-0.9, 3.72, 40.5], [-17.55, 4.88, 40.22], [-5.63, 5.26, 40.3], [-17.53, 2.06, 39.62], [-5.61, 2.49, 39.57], [-2.96, 3.63, 39.35], [-6.79, 0.92, 39.39], [-0.64, 0.46, 39.03], [-1.34, 4.32, 38.79], [-4.28, 2.86, 38.43], [-18.8, 1.58, 38.44], [-0.3, 3.07, 37.9], [-3.72, 1.31, 37.86], [-7.07, 1.04, 37.68], [-4.89, 3.96, 37.26], [-17.89, 0.96, 37.07], [-2.0, 4.66, 37.04], [-2.82, 0.69, 36.5], [-7.67, 2.13, 36.51], [-0.96, 3.41, 36.15], [-1.66, 1.81, 35.91], [-5.17, 4.08, 35.55], [-18.65, 4.1, 35.59], [-6.33, 2.52, 35.4], [-4.07, 0.21, 35.32], [-6.35, 5.23, 34.72], [-4.09, 2.91, 34.63], [-1.43, 4.07, 34.45], [-5.25, 1.36, 34.49], [-18.42, 0.9, 34.13], [-19.13, 4.76, 33.89], [-2.75, 3.3, 33.53], [-7.61, 4.75, 33.54], [-18.08, 3.51, 33.0], [-2.19, 1.75, 32.96], [-5.53, 1.48, 32.78], [-3.36, 4.39, 32.36], [-6.7, 4.13, 32.17], [-0.46, 5.1, 32.13], [-1.28, 1.13, 31.6], [-6.14, 2.57, 31.61], [-18.74, 3.84, 31.25], [-0.12, 2.25, 31.01], [-3.59, 4.5, 30.63], [-7.49, 1.83, 30.73], [-4.78, 2.94, 30.5], [-2.54, 0.66, 30.38], [-4.77, 0.15, 29.68], [-2.52, 3.29, 29.66], [-19.15, 4.32, 29.45], [-3.8, 1.8, 29.48], [-7.28, 4.08, 29.39], [-17.5, 5.06, 28.96], [-1.06, 3.3, 28.66], [-6.14, 5.11, 28.65], [-7.05, 1.17, 28.27], [-0.3, 1.71, 28.35], [-4.21, 2.14, 27.8], [-1.5, 3.65, 27.02], [-5.58, 4.43, 27.15], [-18.13, 5.24, 27.18], [-18.69, 1.42, 26.89], [-4.94, 2.88, 26.37], [-7.62, 1.53, 26.64], [-17.35, 2.39, 26.47], [-1.88, 2.63, 25.64], [-6.21, 1.83, 25.73], [-3.37, 1.71, 25.38], [-0.5, 1.38, 25.48], [-9.35, 4.63, 44.5], [-16.66, 4.23, 44.47], [-14.14, 0.53, 44.27], [-8.19, 0.36, 43.94], [-11.63, 2.61, 44.07], [-12.67, 1.24, 43.6], [-15.41, 5.07, 43.49], [-10.62, 3.92, 43.47], [-11.61, 5.33, 42.92], [-14.64, 3.6, 42.84], [-8.61, 0.63, 42.34], [-16.17, 0.63, 42.27], [-9.79, 3.32, 42.03], [-13.12, 1.54, 41.87], [-13.95, 3.03, 41.36], [-9.24, 1.83, 41.32], [-12.13, 0.23, 41.05], [-12.79, 4.11, 40.72], [-16.36, 0.91, 40.53], [-10.55, 0.99, 40.5], [-7.89, 2.15, 40.22], [-15.29, 2.53, 40.3], [-7.87, 4.79, 39.62], [-15.26, 5.22, 39.57], [-12.62, 0.9, 39.35], [-16.44, 3.65, 39.39], [-10.3, 3.19, 39.03], [-11.0, 1.59, 38.79], [-13.94, 0.13, 38.43], [-9.14, 4.31, 38.44], [-9.96, 0.34, 37.9], [-13.38, 4.04, 37.86], [-16.73, 3.77, 37.68], [-14.55, 1.22, 37.26], [-8.23, 3.69, 37.07], [-11.65, 1.93, 37.04], [-12.48, 3.42, 36.5], [-17.33, 4.86, 36.51], [-10.61, 0.67, 36.15], [-11.31, 4.54, 35.91], [-14.83, 1.35, 35.55], [-8.99, 1.36, 35.59], [-15.99, 5.26, 35.4], [-13.73, 2.94, 35.32], [-16.01, 2.49, 34.72], [-13.75, 0.18, 34.63], [-11.09, 1.34, 34.45], [-14.91, 4.09, 34.49], [-8.77, 3.63, 34.13], [-9.47, 2.03, 33.89], [-12.41, 0.57, 33.53], [-17.26, 2.01, 33.54], [-8.43, 0.78, 33.0], [-11.85, 4.48, 32.96], [-15.19, 4.21, 32.78], [-13.02, 1.66, 32.36], [-16.35, 1.4, 32.17], [-10.12, 2.36, 32.13], [-10.94, 3.86, 31.6], [-15.8, 5.3, 31.61], [-9.08, 1.11, 31.25], [-9.78, 4.98, 31.01], [-13.24, 1.74, 30.65], [-17.12, 4.55, 30.68], [-14.45, 0.18, 30.46], [-12.16, 3.35, 30.4], [-14.42, 2.89, 29.83], [-12.21, 0.54, 29.67], [-9.6, 1.81, 29.59], [-13.34, 4.48, 29.59], [-16.73, 1.2, 29.03], [-8.01, 2.54, 29.09], [-10.83, 1.01, 28.6], [-15.6, 2.4, 28.6], [-16.28, 3.95, 28.12], [-9.96, 5.13, 27.93], [-13.5, 4.46, 27.73], [-11.54, 2.2, 27.61], [-14.35, 1.91, 27.36], [-8.63, 2.87, 27.23], [-9.64, 4.19, 26.42], [-14.02, 0.3, 26.64], [-16.98, 4.12, 26.36], [-8.34, 0.17, 25.87], [-12.71, 2.9, 26.52], [-15.58, 5.38, 25.9], [-12.8, 1.03, 25.58], [-11.49, 4.18, 26.01]], "relaxed_positions_A": [[-13.53, 2.33, 7.31], [-15.46, 1.22, 6.7], [-15.45, 0.0, 8.72], [-13.52, 4.1, 8.82], [-13.52, 2.72, 10.75], [-15.45, 1.34, 10.71], [-15.45, 0.0, 12.66], [-13.52, 4.1, 12.66], [-13.52, 2.73, 14.59], [-15.45, 1.37, 14.59], [-15.45, 0.0, 16.52], [-13.52, 4.1, 16.52], [-13.52, 2.73, 18.46], [-15.45, 1.37, 18.46], [-15.45, 5.46, 20.39], [-13.52, 4.06, 20.41], [-13.47, 2.6, 22.3], [-15.48, 1.37, 22.35], [-15.53, 5.22, 24.06], [-13.72, 3.77, 24.29], [-9.66, 2.33, 7.31], [-11.6, 1.22, 6.7], [-11.59, 0.0, 8.72], [-9.66, 4.1, 8.82], [-9.66, 2.72, 10.75], [-11.59, 1.34, 10.71], [-11.59, 0.0, 12.66], [-9.66, 4.1, 12.66], [-9.66, 2.73, 14.59], [-11.59, 1.37, 14.59], [-11.59, 0.0, 16.52], [-9.66, 4.1, 16.52], [-9.66, 2.73, 18.46], [-11.59, 1.37, 18.46], [-11.58, 5.41, 20.43], [-9.64, 4.02, 20.46], [-9.68, 2.49, 22.35], [-11.62, 1.16, 22.47], [-11.86, 5.19, 24.51], [-9.6, 4.07, 24.05], [-5.8, 2.33, 7.31], [-7.73, 1.22, 6.7], [-7.73, 0.0, 8.72], [-5.8, 4.1, 8.82], [-5.79, 2.72, 10.75], [-7.73, 1.34, 10.71], [-7.73, 0.0, 12.66], [-5.8, 4.1, 12.66], [-5.8, 2.73, 14.59], [-7.73, 1.37, 14.59], [-7.73, 0.0, 16.52], [-5.8, 4.1, 16.52], [-5.8, 2.73, 18.46], [-7.73, 1.37, 18.46], [-7.72, 0.01, 20.44], [-5.81, 4.1, 20.4], [-5.72, 2.83, 22.4], [-7.6, 1.34, 22.44], [-7.61, 5.26, 24.28], [-5.45, 4.24, 24.35], [-1.94, 2.33, 7.31], [-3.87, 1.22, 6.7], [-3.86, 0.0, 8.72], [-1.93, 4.1, 8.82], [-1.93, 2.72, 10.75], [-3.86, 1.34, 10.71], [-3.86, 0.0, 12.66], [-1.93, 4.1, 12.66], [-1.93, 2.73, 14.59], [-3.86, 1.37, 14.59], [-3.86, 0.0, 16.52], [-1.93, 4.1, 16.52], [-1.93, 2.73, 18.46], [-3.86, 1.37, 18.46], [-3.91, 0.03, 20.36], [-1.95, 4.21, 20.26], [-1.99, 2.91, 22.15], [-3.84, 1.47, 22.21], [-3.77, 0.42, 24.28], [-1.98, 4.32, 24.04], [-17.39, 2.33, 7.31], [-0.0, 1.22, 6.7], [-0.0, 0.0, 8.72], [-17.39, 4.1, 8.82], [-17.38, 2.72, 10.75], [-19.32, 1.34, 10.71], [0.0, 0.0, 12.66], [-17.39, 4.1, 12.66], [-17.39, 2.73, 14.59], [0.0, 1.37, 14.59], [0.0, 0.0, 16.52], [-17.39, 4.1, 16.52], [-17.39, 2.73, 18.46], [0.0, 1.37, 18.46], [-19.3, 0.03, 20.36], [-17.38, 4.11, 20.38], [-17.42, 2.77, 22.31], [-0.07, 1.53, 22.18], [-0.16, 0.25, 24.08], [-17.63, 4.28, 24.12], [-19.01, 1.9, 44.51], [-7.0, 1.49, 44.48], [-4.48, 3.26, 44.28], [-17.85, 3.09, 43.96], [-1.97, 5.34, 44.08], [-3.01, 3.97, 43.61], [-5.76, 2.33, 43.5], [-0.96, 1.19, 43.49], [-1.95, 2.6, 42.93], [-4.98, 0.87, 42.85], [-18.26, 3.36, 42.35], [-6.51, 3.36, 42.28], [-0.14, 0.59, 42.04], [-3.46, 4.27, 41.88], [-4.29, 0.3, 41.37], [-18.89, 4.57, 41.34], [-2.47, 2.96, 41.06], [-3.13, 1.37, 40.73], [-6.7, 3.64, 40.54], [-0.9, 3.72, 40.51], [-17.55, 4.88, 40.24], [-5.63, 5.26, 40.31], [-17.53, 2.06, 39.63], [-5.61, 2.49, 39.58], [-2.96, 3.63, 39.36], [-6.78, 0.92, 39.4], [-0.64, 0.46, 39.04], [-1.34, 4.32, 38.8], [-4.28, 2.86, 38.44], [-18.8, 1.57, 38.45], [-0.3, 3.07, 37.91], [-3.72, 1.31, 37.88], [-7.07, 1.04, 37.69], [-4.89, 3.96, 37.27], [-17.89, 0.96, 37.09], [-1.99, 4.66, 37.05], [-2.82, 0.69, 36.51], [-7.67, 2.13, 36.52], [-0.96, 3.4, 36.16], [-1.66, 1.81, 35.92], [-5.17, 4.08, 35.56], [-18.65, 4.1, 35.6], [-6.33, 2.52, 35.42], [-4.07, 0.21, 35.33], [-6.35, 5.23, 34.73], [-4.09, 2.91, 34.65], [-1.43, 4.07, 34.46], [-5.25, 1.36, 34.5], [-18.42, 0.89, 34.14], [-19.13, 4.76, 33.9], [-2.75, 3.3, 33.54], [-7.61, 4.74, 33.55], [-18.08, 3.51, 33.01], [-2.19, 1.75, 32.98], [-5.53, 1.48, 32.79], [-3.36, 4.39, 32.37], [-6.7, 4.13, 32.19], [-0.46, 5.09, 32.15], [-1.28, 1.13, 31.61], [-6.14, 2.57, 31.62], [-18.74, 3.84, 31.26], [-0.12, 2.25, 31.02], [-3.6, 4.5, 30.63], [-7.49, 1.83, 30.76], [-4.77, 2.93, 30.53], [-2.53, 0.66, 30.4], [-4.77, 0.15, 29.71], [-2.51, 3.29, 29.68], [-19.15, 4.33, 29.48], [-3.8, 1.79, 29.48], [-7.26, 4.06, 29.43], [-17.5, 5.07, 28.98], [-1.06, 3.32, 28.67], [-6.14, 5.11, 28.66], [-7.06, 1.17, 28.3], [-0.31, 1.72, 28.37], [-4.21, 2.14, 27.82], [-1.5, 3.69, 27.04], [-5.55, 4.43, 27.18], [-18.13, 5.26, 27.22], [-18.7, 1.43, 26.91], [-4.92, 2.87, 26.36], [-7.62, 1.53, 26.66], [-17.33, 2.4, 26.54], [-1.88, 2.67, 25.66], [-6.2, 1.8, 25.76], [-3.37, 1.76, 25.41], [-0.5, 1.41, 25.51], [-9.35, 4.63, 44.51], [-16.66, 4.23, 44.48], [-14.14, 0.53, 44.28], [-8.19, 0.36, 43.96], [-11.63, 2.61, 44.08], [-12.67, 1.24, 43.61], [-15.41, 5.06, 43.5], [-10.62, 3.92, 43.49], [-11.61, 5.33, 42.93], [-14.64, 3.6, 42.85], [-8.61, 0.62, 42.35], [-16.17, 0.63, 42.28], [-9.79, 3.32, 42.04], [-13.12, 1.54, 41.88], [-13.95, 3.03, 41.37], [-9.24, 1.83, 41.34], [-12.13, 0.23, 41.06], [-12.79, 4.11, 40.73], [-16.36, 0.91, 40.54], [-10.55, 0.99, 40.51], [-7.89, 2.15, 40.24], [-15.29, 2.53, 40.31], [-7.87, 4.79, 39.63], [-15.26, 5.22, 39.58], [-12.62, 0.9, 39.36], [-16.44, 3.65, 39.4], [-10.3, 3.19, 39.04], [-11.0, 1.59, 38.8], [-13.94, 0.13, 38.44], [-9.14, 4.31, 38.45], [-9.96, 0.34, 37.91], [-13.38, 4.04, 37.88], [-16.73, 3.77, 37.69], [-14.55, 1.22, 37.27], [-8.23, 3.69, 37.09], [-11.65, 1.92, 37.05], [-12.48, 3.42, 36.51], [-17.33, 4.86, 36.52], [-10.61, 0.67, 36.16], [-11.31, 4.54, 35.92], [-14.83, 1.35, 35.56], [-8.99, 1.36, 35.6], [-15.99, 5.25, 35.42], [-13.73, 2.94, 35.33], [-16.01, 2.49, 34.73], [-13.75, 0.18, 34.65], [-11.09, 1.33, 34.46], [-14.91, 4.09, 34.5], [-8.76, 3.63, 34.14], [-9.47, 2.03, 33.9], [-12.41, 0.57, 33.54], [-17.26, 2.01, 33.55], [-8.43, 0.78, 33.01], [-11.85, 4.48, 32.98], [-15.19, 4.21, 32.79], [-13.02, 1.66, 32.37], [-16.35, 1.4, 32.19], [-10.12, 2.36, 32.15], [-10.94, 3.86, 31.61], [-15.8, 5.3, 31.62], [-9.08, 1.11, 31.26], [-9.78, 4.98, 31.02], [-13.24, 1.73, 30.65], [-17.13, 4.55, 30.71], [-14.44, 0.16, 30.5], [-12.17, 3.34, 30.43], [-14.42, 2.88, 29.85], [-12.21, 0.53, 29.7], [-9.61, 1.81, 29.62], [-13.34, 4.46, 29.59], [-16.72, 1.21, 29.11], [-8.02, 2.54, 29.1], [-10.83, 0.99, 28.62], [-15.6, 2.39, 28.61], [-16.29, 3.96, 28.17], [-9.97, 5.1, 27.95], [-13.51, 4.47, 27.77], [-11.55, 2.21, 27.66], [-14.36, 1.89, 27.38], [-8.63, 2.87, 27.27], [-9.64, 4.19, 26.41], [-14.01, 0.28, 26.65], [-16.97, 4.13, 26.39], [-8.34, 0.17, 25.91], [-12.69, 2.85, 26.5], [-15.58, 5.37, 25.93], [-12.78, 1.03, 25.62], [-11.49, 4.15, 26.03]], "largest_force_eV_per_A": 0.05}, "notes_on_the_results": {"warnings": ["The joined cell has rearranged, moving an atom of Al in Al₂Ge₂O₇ by 2.3 Å, and another search could end elsewhere.", "Alone, the slab of Al₂Ge₂O₇ has rearranged, moving an atom of Al by 2.4 Å. Its bare levels are that slab's, and the work is measured against it."]}, "run_times": ["structure search with the learned potential PET-MAD and D3 (276 atoms): 1,102 s on 16 vCPUs (AMD EPYC).", "r²SCAN+rVV10 potentials and edges of a bulk crystal in our DFT code, 2 runs (2 to 22 atoms): 6 to 12 s each on 16 vCPUs (AMD EPYC).", "HSE06 band edges of a bulk crystal in our DFT code (2 atoms): 4 s on 16 vCPUs (AMD EPYC).", "HSE06 band edges of a bulk crystal in our DFT code (22 atoms): 12 s on 60 vCPUs (AMD EPYC).", "r²SCAN+rVV10 relaxation of a slab in our DFT code, 3 runs (100 to 276 atoms): 70 to 1,086 s each on 16 vCPUs (AMD EPYC, Intel Xeon).", "r²SCAN+rVV10 single point of a slab in our DFT code, 3 runs (100 to 276 atoms): 74 to 266 s each on 16 vCPUs (AMD EPYC, Intel Xeon)."]}